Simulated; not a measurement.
{"formula": "Y3S4", "space_group": "C2/m", "property": "plasma frequency and Fermi velocity", "method": {"name": "r²SCAN", "program": "The DFT code and BoltzTraP2 26.3.1", "known_error": "In our tests on 28 metals, its plasma frequencies missed the measured ones by 13% in the median and were mostly too high, most of all in the magnets Fe and FeSn, at 1.7 and 2.6 times the measured."}, "notes": ["BoltzTraP2 interpolated the bands from 900 irreducible k-points. The sums over the Fermi surface are at 300 K, without spin–orbit coupling. The plasma frequency is Drude's, unscreened. All electrons are taken to have one mean free path λ, which isn't calculated. Correlations that make electrons heavier are left out."], "structure": {"cell": {"a": 12.972, "b": 3.924, "c": 6.88, "beta": 101.96}, "sites": [["Y", "2a", 0, 0, 0], ["Y", "4i", 0.2399, 0, 0.7405], ["S", "4i", 0.1338, 0, 0.3599], ["S", "4i", 0.3751, 0, 0.1167]], "relaxed_in": "r²SCAN", "starting_structure": "a guess, made by putting other elements into another crystal's structure, and relaxing or resizing it with learned potentials"}, "values": {"plasma_frequency_eV": 3.14, "rms_fermi_velocity_1e5_m_per_s": 6.02, "resistivity_times_mean_free_path_1e-16_ohm_m2": 30.8, "lowest_plasma_frequency_eV": 2.62, "highest_plasma_frequency_eV": 3.9, "resistivity_times_mean_free_path_along_best_axis_1e-16_ohm_m2": 20.5, "resistivity_times_mean_free_path_along_worst_axis_1e-16_ohm_m2": 41.9}, "ground_state": {"method": "r²SCAN", "program": "dft", "energy_above_hull_meV_per_atom": 0, "magnetic_order": "none"}, "notes_on_the_results": {"notes": ["The plasma frequency is 3.90 eV along b, 2.74 at 22° from the normal to the ab plane and 2.62 at 3° from [10−1], with a root mean square of 3.14. On their own k-mesh, these sums have 0.25 states per eV and atom at the Fermi level.", "The resistivity times λ is 20.5 × 10⁻¹⁶ Ω m² along b, 40.1 at 20° from the normal to the ab plane and 41.9 at 20° from a, with a harmonic mean of 30.8."]}, "run_times": {"this_property": ["r²SCAN single point with band energies, 5 runs (7 atoms, 270 k-points): from 8 s (bands at 121 k-points) to 17 s (bands at 900 k-points) on 16 vCPUs (AMD EPYC), summing to 52 s.", "BoltzTraP2, band interpolation and Boltzmann transport, 3 runs (7 atoms, 2 bands): from 4 s (121 irreducible k-points) to 6 s (900 irreducible k-points) on 4 vCPUs (AMD EPYC), summing to 14 s.", "Together these used 15 vCPU-minutes."]}}